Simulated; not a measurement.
{"material": "Fd-3m LaRh₂(110) on Fd-3m La₂Zr₂O₇(110)", "family": "metals on semiconductors and insulators", "design": {"substrate": "La2Zr2O7", "film": "LaRh2", "fit": 1}, "method": "One abrupt interface between two stoichiometric slabs in vacuum, at 0 K, with the film strained to the substrate. Indices are on the axes of each space group's standard setting. Each crystal was relaxed beforehand in r²SCAN+rVV10 in VASP. The learned potential PET-MAD ranked its faces and endings, and with D3 chose the arrangement, and but for magnetic metals and some other magnets set the film's thinning and inner displacements and each slab's far face, which DFT holds as they are. r²SCAN+rVV10 in our DFT code (PAW, 480 eV, dipole correction) relaxed up to 6 Å on each side of the interface, and the same atoms of each slab alone, for up to three pairs of endings. The values are those of the pair with the highest work of separation less the cost of its two cuts, which is the potential's less what the bare slabs gain in DFT. Band edges are those of the unstrained bulk crystals in HSE06, plus any spin–orbit shift from r²SCAN in VASP, lined up by the atoms' potentials in each slab's middle, and followed to the interface along any field there.", "check_against_measurements": {"summary": "The barriers were compared with published measurements on 249 pairs, whatever face was measured and with a pair's two barriers related by its measured gap, and were 0.45 eV off for electrons and 0.53 for holes (root mean square), with the largest misses on wide gaps. Their differences between two substrates under one metal beat predicting none, though for electrons only narrowly without the gaps of over 5 eV, but those between two metals on one substrate didn't: they were 0.44 eV off against 0.38, though 70% of those measured at 0.2 eV or more had the right sign. The works were compared with those of 62 pairs, mostly from liquid drops on ceramics or glass and then raised by 28% (the median by which the solid metals' calculated surface energies exceed their liquids' measured surface tensions), and were 0.76 J/m² too high on average, most of all on nitrides, SiC and diamond, and their differences were worse than predicting none (1.04 against 0.54 J/m²). The dipole is unchecked. Where two metals' barriers were calculated to differ by 0.65 eV or more, the measured difference was typically a third of that, so a ranking of metals is the calculation's, and may not hold in real contacts. The 25 electron barriers that were calculated at 0.6 eV or less, with 1.5 eV or more for holes, were 0.5 eV too low on average. About a fifth of the library was added after this comparison: most of its magnets, ordered alloys and semimetals, every crystal of over 24 atoms, and those with Pr, Nd or a noble gas. Eleven electron barriers with those metals, seven of them Cr's, were then 0.77 eV off, or 0.43 without Cr on BN, which was 2.2 eV too low. Three more were stopped unfinished.", "properties": {"electron barrier": {"bar": "missed, with an error in a change of substrate of 0.63 eV, against a bar of 0.40 and 1.31 for predicting no change", "least_change_taken_as_resolved": "0.65 eV"}, "hole barrier": {"bar": "missed, with an error in a change of substrate of 0.80 eV, against a bar of 0.40 and 1.71 for predicting no change", "least_change_taken_as_resolved": "0.8 eV"}}, "failed": {"a barrier's change between two metals on one substrate": "an error of 0.44 eV, against a bar of 0.40 and 0.38 for predicting no change", "work of separation": "an error in a change of 1.04 J/m², against a bar of 0.45 and 0.54 for predicting no change"}}, "known_limit": "Against measurements of liquid metals on crystals with a gap, this method's works of separation did worse than predicting no change. They are those of ideal, clean faces, and can be many times the measured ones, above all on diamond, SiC and nitrides. Our DFT code often warns that a k-mesh, which is shifted off Γ, lacks the crystal's symmetry. For 107 bulk crystals with that warning, the HSE06 gaps were within 0.1 eV of VASP's. Its effect on the slabs is untested.", "warnings": ["Nothing tests how far the two crystals would react in time, or whether this interface could be grown. Other faces, endings or oxygen contents can give very different values."], "caution": "Some of these results are doubtful; see the notes after them.", "substrate": {"formula": "La2Zr2O7", "space_group": "Fd-3m", "lattice_lengths_A": [10.784, 10.784, 10.784], "face": "(110)", "cells_in_the_ending": 1, "outer_planes_before_relaxing": "O₂, LaZr at 0.3 Å, O₂ at 0.7 Å, La₂Zr₂O₆ at 2.2 Å (the cut goes through a plane of O₄, and leaves it partly filled, with O₂)", "on_the_relaxed_bare_face": "each element's outermost atom lies at a depth of 0.0 Å for O, 0.2 Å for La and 0.3 Å for Zr", "hse06_gap_eV": 5.55, "r2scan_rvv10_gap_without_spin_orbit_coupling_eV": 4.49, "spin_orbit_coupling_included": true, "bare_ionisation_energy_eV": 6.64, "bare_electron_affinity_eV": 1.1}, "film": {"formula": "LaRh2", "space_group": "Fd-3m", "lattice_lengths_A": [7.628, 7.628, 7.628], "face": "(110)", "cells_in_the_ending": 1, "outer_planes_before_relaxing": "Rh₂, La₂Rh₂ at 1.3 Å, Rh₂ at 2.7 Å", "on_the_relaxed_bare_face": "each element's outermost atom lies at a depth of 0.0 Å for Rh and 0.7 Å for La", "note": "The lattice lengths are the unstrained crystal's, and the bare levels the strained film's.", "bare_work_function_eV": 3.87}, "fit": "2 cells of LaRh₂(110) on 1 of La₂Zr₂O₇(110), with [001] along [1-10], in 82.2 Å² and 170 atoms; the film is strained by +0.0% and +0.0% in the plane and +0.2% along its normal", "values": {"electron_barrier_eV": 1.7, "hole_barrier_eV": 3.85, "work_of_separation_J_per_m2": 1.31, "shortest_distance_across_A": 2.13, "interface_dipole_eV": 1.07}, "standard_errors": {"work_of_separation_J_per_m2": 0.05, "electron_barrier_eV": 0.1, "hole_barrier_eV": 0.1, "interface_dipole_eV": 0.02, "shortest_distance_across_A": 0.01}, "definitions": {"electron_barrier_eV": "The substrate's conduction edge less the Fermi level.", "hole_barrier_eV": "The Fermi level less the substrate's valence edge.", "work_of_separation_J_per_m2": "The energy to part the interface into two relaxed slabs, with the film still strained.", "shortest_distance_across_A": "The shortest distance between an atom of the substrate and one of the film.", "interface_dipole_eV": "How far joining raises the film's levels against the substrate's, from where a common vacuum level puts them.", "standard_errors": "Rough allowances for tied endings, a field in a slab, charge in r²SCAN's bands or a semimetal's gap on the k-mesh. They aren't statistical, and leave out the method's own error."}, "search": ["the learned potential PET-MAD, with D3's dispersion, relaxed 30 placings of 3 pairs of endings, and has a work of separation of 1.22 J/m² for this one", "La₂Zr₂O₇ ends, before relaxing and in one cell of its face, in O₂, LaZr at 0.3 Å, O₂ at 0.7 Å, La₂Zr₂O₆ at 2.2 Å (the cut goes through a plane of O₄, and leaves it partly filled, with O₂)", "LaRh₂ ends, before relaxing and in one cell of its face, in Rh₂, La₂Rh₂ at 1.3 Å, Rh₂ at 2.7 Å"], "other_endings": ["in the same DFT with LaRh₂ ending in Rh, La₂Rh₂ at 1.3 Å, Rh₂ at 2.7 Å (the cut goes through a plane of Rh₂, and leaves it partly filled, with Rh), which ranks 0.07 J/m² behind: electron barrier 1.51 eV, hole barrier 4.04 eV, dipole +1.03 eV and work of separation 1.21 J/m², with a bare work function of 3.64 eV for LaRh₂ and Rh–O nearest across (its joined cell's furthest atom, of La, moved 0.94 Å)", "in the same DFT with LaRh₂ ending in La₂Rh₂, Rh₂ at 1.3 Å, La₂Rh₂ at 2.7 Å, which ranks 0.11 J/m² behind: electron barrier 1.23 eV, hole barrier 4.32 eV, dipole +0.62 eV and work of separation 1.18 J/m², with a bare work function of 2.94 eV for LaRh₂ and Rh–O nearest across (its joined cell's furthest atom, of La, moved 2.00 Å; less sure, for a rearranged joined cell)", "another pair of endings ties with the first, in this ranking or in the potential's alone, so its values could have come first"], "bonding": "shortest distance across 2.13 Å (Rh–O, the film's atom first); contacts within 1.17 times their covalent radii and 0.7 Å of both atoms' shortest: Rh–O 3.6 per nm² at 2.13–2.17 Å, La–O 2.4 per nm² at 2.54–2.55 Å, Rh–Zr 1.2 per nm² at 2.71 Å, Rh–La 2.4 per nm² at 3.08–3.68 Å", "structure": {"cell_A": [[7.625, 0.0, 0.0], [0.0, 10.784, 0.0], [0.0, 0.0, 46.08]], "symbols": "O O La Zr O O La La Zr Zr O O O O O O O O O O La La Zr Zr O O O O La La Zr Zr O O O O O O O O O O La La Zr Zr O O O O La La Zr Zr O O O O O O O O O O La La Zr Zr O O O O La La Zr Zr O O O O O O O O O O La La Zr Zr O O O O La La Zr Zr O O O O O O O O La Zr O O La La Rh Rh Rh Rh La La Rh Rh Rh Rh La La Rh Rh Rh Rh La La Rh Rh Rh Rh La La Rh Rh Rh Rh La La Rh Rh Rh Rh La La Rh Rh Rh Rh La La Rh Rh Rh Rh La La Rh Rh Rh Rh La La Rh Rh Rh Rh", "substrate_atoms": 110, "positions_from_the_learned_potential_A": [[5.93, 8.13, 6.52], [1.7, 8.14, 6.52], [3.81, 9.62, 6.74], [7.62, 9.26, 6.84], [1.49, 0.01, 7.07], [6.13, 0.01, 7.07], [1.93, 6.74, 8.52], [5.7, 6.74, 8.52], [1.81, 1.2, 8.68], [5.82, 1.2, 8.68], [3.81, 8.34, 8.55], [0.0, 5.55, 8.67], [0.0, 2.13, 8.61], [3.81, 0.68, 8.39], [0.0, 8.57, 8.67], [3.81, 5.23, 8.6], [1.6, 10.75, 10.21], [2.25, 2.71, 10.06], [5.37, 2.71, 10.06], [6.03, 10.75, 10.21], [7.62, 4.05, 10.36], [3.81, 9.31, 10.6], [7.62, 9.36, 10.59], [3.81, 4.12, 10.37], [6.03, 8.11, 10.84], [5.38, 5.39, 10.88], [2.24, 5.39, 10.87], [1.6, 8.11, 10.85], [5.72, 1.35, 12.41], [1.91, 1.35, 12.41], [5.72, 6.74, 12.41], [1.91, 6.74, 12.41], [0.0, 2.7, 12.41], [3.81, 0.0, 12.41], [3.81, 7.63, 12.41], [0.0, 5.85, 12.41], [3.81, 3.16, 12.41], [0.0, 10.32, 12.41], [5.39, 5.39, 13.99], [6.05, 8.09, 13.99], [1.58, 8.09, 13.99], [2.23, 5.39, 13.99], [3.81, 9.44, 14.31], [0.0, 4.04, 14.31], [3.81, 4.04, 14.31], [0.0, 9.44, 14.31], [2.23, 2.7, 14.64], [1.58, 0.0, 14.64], [6.05, 0.0, 14.64], [5.39, 2.7, 14.64], [1.91, 6.74, 16.22], [5.72, 6.74, 16.22], [1.91, 1.35, 16.22], [5.72, 1.35, 16.22], [3.81, 8.09, 16.22], [0.0, 5.39, 16.22], [0.0, 2.23, 16.22], [3.81, 0.46, 16.22], [0.0, 8.55, 16.22], [3.81, 4.93, 16.22], [1.58, 0.0, 17.8], [2.23, 2.7, 17.8], [5.39, 2.7, 17.8], [6.05, 0.0, 17.8], [0.0, 4.04, 18.13], [3.81, 9.44, 18.13], [0.0, 9.44, 18.13], [3.81, 4.04, 18.13], [6.05, 8.09, 18.45], [5.39, 5.39, 18.45], [2.23, 5.39, 18.45], [1.58, 8.09, 18.45], [5.72, 1.35, 20.03], [1.91, 1.35, 20.03], [5.72, 6.74, 20.03], [1.91, 6.74, 20.03], [0.0, 2.7, 20.03], [3.81, 0.0, 20.03], [3.81, 7.63, 20.03], [0.0, 5.85, 20.03], [3.81, 3.16, 20.03], [0.0, 10.32, 20.03], [5.39, 5.39, 21.59], [6.03, 8.13, 21.56], [1.6, 8.11, 21.6], [2.23, 5.39, 21.58], [3.85, 9.31, 21.89], [7.61, 4.07, 22.05], [3.82, 4.12, 22.03], [7.62, 9.36, 21.86], [2.25, 2.73, 22.36], [1.6, 10.76, 22.26], [6.04, 10.77, 22.28], [5.36, 2.72, 22.38], [1.95, 6.71, 23.8], [5.66, 6.62, 24.04], [1.84, 1.26, 23.72], [5.79, 1.27, 23.75], [3.86, 8.25, 23.91], [0.0, 5.5, 23.8], [7.62, 2.15, 23.82], [3.81, 0.68, 24.02], [7.6, 8.57, 23.77], [3.8, 5.17, 23.81], [1.45, 0.14, 25.43], [6.12, 0.07, 25.44], [3.88, 9.64, 25.84], [7.62, 9.34, 25.6], [6.02, 8.11, 26.13], [1.56, 7.89, 25.9], [1.09, 1.0, 39.54], [6.19, 3.69, 39.56], [3.67, 5.01, 39.34], [3.64, 2.31, 39.34], [1.73, 3.69, 38.2], [5.58, 0.99, 38.19], [4.61, 3.69, 36.73], [2.69, 0.99, 36.73], [7.47, 2.34, 36.9], [7.47, 5.03, 36.9], [5.59, 0.99, 35.49], [1.72, 3.69, 35.49], [0.8, 0.99, 34.12], [6.51, 3.69, 34.13], [3.66, 5.03, 34.12], [3.66, 2.34, 34.12], [1.75, 3.69, 32.77], [5.56, 0.99, 32.77], [4.67, 3.7, 31.35], [2.59, 1.08, 31.24], [7.46, 2.36, 31.35], [7.48, 5.02, 31.35], [5.64, 1.02, 30.02], [1.71, 3.67, 29.99], [1.19, 1.05, 27.8], [6.33, 3.66, 28.29], [3.77, 5.02, 28.71], [3.76, 2.33, 28.66], [1.74, 3.76, 27.42], [5.67, 0.81, 27.41], [1.09, 6.39, 39.54], [6.19, 9.09, 39.56], [3.67, 10.4, 39.34], [3.64, 7.71, 39.34], [1.73, 9.08, 38.2], [5.58, 6.38, 38.19], [4.61, 9.08, 36.73], [2.69, 6.38, 36.73], [7.47, 7.73, 36.9], [7.47, 10.43, 36.9], [5.59, 6.38, 35.49], [1.72, 9.08, 35.49], [0.8, 6.38, 34.12], [6.51, 9.08, 34.13], [3.66, 10.43, 34.12], [3.66, 7.73, 34.12], [1.75, 9.08, 32.77], [5.56, 6.38, 32.77], [4.58, 9.09, 31.51], [2.55, 6.33, 31.25], [7.47, 7.73, 31.44], [7.46, 10.45, 31.45], [5.66, 6.31, 30.07], [1.79, 9.19, 30.23], [1.1, 6.27, 27.81], [6.51, 9.06, 28.82], [3.68, 10.43, 28.79], [3.69, 7.73, 28.98], [1.61, 8.97, 27.75], [5.51, 6.58, 27.5]], "relaxed_positions_A": [[5.93, 8.13, 6.52], [1.7, 8.14, 6.52], [3.81, 9.62, 6.74], [7.62, 9.26, 6.84], [1.49, 0.01, 7.07], [6.13, 0.01, 7.07], [1.93, 6.74, 8.52], [5.7, 6.74, 8.52], [1.81, 1.2, 8.68], [5.82, 1.2, 8.68], [3.81, 8.34, 8.55], [0.0, 5.55, 8.67], [0.0, 2.13, 8.61], [3.81, 0.68, 8.39], [0.0, 8.57, 8.67], [3.81, 5.23, 8.6], [1.6, 10.75, 10.21], [2.25, 2.71, 10.06], [5.37, 2.71, 10.06], [6.03, 10.75, 10.21], [7.62, 4.05, 10.36], [3.81, 9.31, 10.6], [7.62, 9.36, 10.59], [3.81, 4.12, 10.37], [6.03, 8.11, 10.84], [5.38, 5.39, 10.88], [2.24, 5.39, 10.87], [1.6, 8.11, 10.85], [5.72, 1.35, 12.41], [1.91, 1.35, 12.41], [5.72, 6.74, 12.41], [1.91, 6.74, 12.41], [0.0, 2.7, 12.41], [3.81, 0.0, 12.41], [3.81, 7.63, 12.41], [0.0, 5.85, 12.41], [3.81, 3.16, 12.41], [0.0, 10.32, 12.41], [5.39, 5.39, 13.99], [6.05, 8.09, 13.99], [1.58, 8.09, 13.99], [2.23, 5.39, 13.99], [3.81, 9.44, 14.31], [0.0, 4.04, 14.31], [3.81, 4.04, 14.31], [0.0, 9.44, 14.31], [2.23, 2.7, 14.64], [1.58, 0.0, 14.64], [6.05, 0.0, 14.64], [5.39, 2.7, 14.64], [1.91, 6.74, 16.22], [5.72, 6.74, 16.22], [1.91, 1.35, 16.22], [5.72, 1.35, 16.22], [3.81, 8.09, 16.22], [0.0, 5.39, 16.22], [0.0, 2.23, 16.22], [3.81, 0.46, 16.22], [0.0, 8.55, 16.22], [3.81, 4.93, 16.22], [1.58, 0.0, 17.8], [2.23, 2.7, 17.8], [5.39, 2.7, 17.8], [6.05, 0.0, 17.8], [0.0, 4.04, 18.13], [3.81, 9.44, 18.13], [0.0, 9.44, 18.13], [3.81, 4.04, 18.13], [6.05, 8.09, 18.45], [5.39, 5.39, 18.45], [2.23, 5.39, 18.45], [1.58, 8.09, 18.45], [5.72, 1.35, 20.03], [1.91, 1.35, 20.03], [5.72, 6.74, 20.03], [1.91, 6.74, 20.03], [0.0, 2.7, 20.03], [3.81, 0.0, 20.03], [3.81, 7.63, 20.03], [0.0, 5.85, 20.03], [3.81, 3.16, 20.03], [0.0, 10.32, 20.03], [5.4, 5.39, 21.6], [6.04, 8.12, 21.56], [1.61, 8.11, 21.6], [2.23, 5.38, 21.57], [3.85, 9.34, 21.92], [7.61, 4.06, 22.06], [3.82, 4.12, 22.04], [7.62, 9.36, 21.87], [2.25, 2.72, 22.36], [1.6, 10.76, 22.27], [6.03, 10.77, 22.26], [5.37, 2.72, 22.35], [1.94, 6.71, 23.79], [5.68, 6.63, 24.01], [1.84, 1.26, 23.74], [5.78, 1.27, 23.74], [3.87, 8.23, 23.91], [0.0, 5.49, 23.81], [7.61, 2.14, 23.82], [3.81, 0.63, 24.0], [7.6, 8.55, 23.76], [3.8, 5.15, 23.82], [1.44, 0.15, 25.46], [6.13, 0.03, 25.38], [3.9, 9.62, 25.84], [7.63, 9.32, 25.6], [6.02, 8.12, 26.12], [1.55, 7.85, 25.88], [1.07, 0.99, 39.54], [6.17, 3.69, 39.56], [3.65, 5.01, 39.34], [3.62, 2.31, 39.33], [1.71, 3.68, 38.19], [5.56, 0.99, 38.19], [4.59, 3.68, 36.73], [2.67, 0.98, 36.72], [7.45, 2.33, 36.9], [7.44, 5.03, 36.9], [5.56, 0.99, 35.49], [1.7, 3.68, 35.49], [0.77, 0.99, 34.12], [6.49, 3.68, 34.12], [3.63, 5.03, 34.12], [3.63, 2.34, 34.12], [1.72, 3.68, 32.77], [5.54, 0.99, 32.77], [4.63, 3.67, 31.36], [2.57, 1.03, 31.26], [7.43, 2.34, 31.35], [7.45, 4.99, 31.35], [5.59, 1.01, 30.06], [1.69, 3.65, 30.02], [1.14, 1.01, 27.83], [6.33, 3.64, 28.31], [3.77, 5.0, 28.76], [3.73, 2.32, 28.7], [1.79, 3.8, 27.42], [5.8, 0.74, 27.4], [1.07, 6.38, 39.54], [6.17, 9.08, 39.56], [3.65, 10.4, 39.34], [3.62, 7.7, 39.33], [1.71, 9.07, 38.19], [5.56, 6.38, 38.19], [4.59, 9.07, 36.73], [2.67, 6.38, 36.72], [7.45, 7.73, 36.9], [7.44, 10.42, 36.9], [5.56, 6.38, 35.49], [1.7, 9.07, 35.49], [0.77, 6.38, 34.12], [6.49, 9.07, 34.12], [3.63, 10.42, 34.12], [3.63, 7.73, 34.12], [1.72, 9.08, 32.77], [5.54, 6.38, 32.77], [4.57, 9.06, 31.49], [2.55, 6.32, 31.28], [7.46, 7.71, 31.42], [7.43, 10.43, 31.45], [5.63, 6.3, 30.1], [1.78, 9.12, 30.22], [1.07, 6.26, 27.81], [6.51, 9.02, 28.83], [3.65, 10.43, 28.8], [3.69, 7.71, 28.97], [1.66, 8.93, 27.72], [5.55, 6.56, 27.51]], "largest_force_eV_per_A": 0.067}, "notes_on_the_results": {"warnings": ["La₂Zr₂O₇'s bare levels, and so the dipole, are those of its partly filled plane, and may be far from a real surface's. So may the line-up, where the crystals hardly bond."]}, "run_times": ["structure search with the learned potential PET-MAD and D3 (170 atoms): 782 s on 16 vCPUs (AMD EPYC).", "r²SCAN+rVV10 potentials and edges of a bulk crystal in our DFT code (22 atoms): 9 s on 16 vCPUs (AMD EPYC).", "HSE06 band edges of a bulk crystal in our DFT code (22 atoms): 13 s on 60 vCPUs (AMD EPYC).", "r²SCAN+rVV10 relaxation of a slab in our DFT code, 7 runs (60 to 170 atoms): 64 to 1,721 s each on 16 vCPUs (AMD EPYC, Intel Xeon).", "r²SCAN+rVV10 single point of a slab in our DFT code, 3 runs (170 atoms): 237 to 529 s each on 60 vCPUs (AMD EPYC, Intel Xeon).", "r²SCAN+rVV10 single point of a slab in our DFT code, 4 runs (60 to 110 atoms): 73 to 212 s each on 16 vCPUs (Intel Xeon)."]}